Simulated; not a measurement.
{"series": "Wet etching by OH⁻, with 6 further water molecules: Ga(OH)₂(H₂O) bound to an element of group V", "what_changes": "the group that leaves", "about": "These values are gathered from the members' own records, and the series may have further members that aren't given here. A pair of members is compared in the methods that have both. The methods disagree on it if two put it in opposite orders, each by more than any stated margin, and it's otherwise too close to tell if one is within that margin. Signs are counted likewise. A percentage is null where the mean size is within the margin. Agreement between methods doesn't show that they're right.", "quantities": [{"quantity": "the free-energy barrier at 25 °C, in kJ/mol, as the largest rise from the separate reactants, their complex or an intermediate", "methods_and_checks": ["Each cluster is a free molecule, whose name gives the bond that breaks after a dash, or as atoms 1 and 2 of its SMILES, and one step's rate isn't a film's etch rate. The functionals' values are def2-TZVPD single points by PySCF 2.15.1, in SMD water unless another continuum is named, on B3LYP-D4's structures, which a learned potential proposed, and with B3LYP-D4's vibrations. Any CCSD(T) is Psi4 1.11's DLPNO, with MP2's correction to the basis limit and ωB97M-V's solvation. The separate reactants are the cluster alone, and the etchant with its waters, each at 1 mol/L but for water, which is pure. Every method's barrier is along the path whose top is the lowest found by ωB97M-V, though it may start from a minimum beside that path, and every method's highest free energy is on that same path, which needn't be the lowest by the other methods. These calculations missed their check against measurements. ωB97M-V's barriers are 13 kJ/mol (17%) off on average for molecules in water, and order 49 of 53 clearly different pairs rightly, but its differences are about as far off as the measured ones are large. Against films' etch rates it's 27 kJ/mol (30%) off for Si, Ge and their compounds, and 44 (54%) too low for metals' oxides. It orders only 24 of 35 clear pairs of films rightly, and wrongly makes nitride faster than silica in dilute HF, and Ge slower than Si in H₂O₂.", "A metal starts with at most four neighbours here, fewer than it has in many solids, and so may react far more easily than its film. Its levels include its uptake of water, which is taken to be fast, so they aren't like for like with a nonmetal's. It can take up only the case's own few waters, which it shares with any second metal, so it may still have too few.", "Water's own path also runs in such a bath, so a barrier above water's doesn't mean that this etchant slows the step."], "members": [{"member": "Ga(OH)₂(H₂O)–PH₂", "note": "Hydrolysis.", "ωB97M-V": 83.7, "PBE0-D3(BJ)": 84.6, "r²SCAN-D4": 82.8, "LC-ωPBE-D3(BJ)": 84.7, "ωB97M-V in C-PCM": 85.1}, {"member": "Ga(OH)₂(H₂O)–AsH₂", "note": "Hydrolysis. Its record lists a doubt.", "ωB97M-V": 76.9, "PBE0-D3(BJ)": 74.9, "r²SCAN-D4": 73.4, "LC-ωPBE-D3(BJ)": 74.9, "ωB97M-V in C-PCM": 78.3}], "agreement": {"margin": 4.0, "all methods": {"on_each_member's_sign": {"agree": 2, "disagree": 0}, "on_each_pair's_order": {"agree": 1, "disagree": 0}}, "PBE0-D3(BJ) against ωB97M-V": {"on_each_member's_sign": {"agree": 2, "disagree": 0}, "on_each_pair's_order": {"agree": 1, "disagree": 0}, "mean_difference": -0.55, "mean_absolute_difference_as_percent_of_the_mean_size": 1.8, "mean_absolute_difference_in_changes_between_members_as_percent_of_their_mean_size": 42.6}, "r²SCAN-D4 against ωB97M-V": {"on_each_member's_sign": {"agree": 2, "disagree": 0}, "on_each_pair's_order": {"agree": 1, "disagree": 0}, "mean_difference": -2.2, "mean_absolute_difference_as_percent_of_the_mean_size": 2.7, "mean_absolute_difference_in_changes_between_members_as_percent_of_their_mean_size": 38.2}, "LC-ωPBE-D3(BJ) against ωB97M-V": {"on_each_member's_sign": {"agree": 2, "disagree": 0}, "on_each_pair's_order": {"agree": 1, "disagree": 0}, "mean_difference": -0.5, "mean_absolute_difference_as_percent_of_the_mean_size": 1.9, "mean_absolute_difference_in_changes_between_members_as_percent_of_their_mean_size": 44.1}, "ωB97M-V in C-PCM against ωB97M-V": {"on_each_member's_sign": {"agree": 2, "disagree": 0}, "on_each_pair's_order": {"agree": 1, "disagree": 0}, "mean_difference": 1.4, "mean_absolute_difference_as_percent_of_the_mean_size": 1.7, "mean_absolute_difference_in_changes_between_members_as_percent_of_their_mean_size": 0.0}}}, {"quantity": "the path's highest free energy above the separate reactants at 25 °C, in kJ/mol", "methods_and_checks": ["Each cluster is a free molecule, whose name gives the bond that breaks after a dash, or as atoms 1 and 2 of its SMILES, and one step's rate isn't a film's etch rate. The functionals' values are def2-TZVPD single points by PySCF 2.15.1, in SMD water unless another continuum is named, on B3LYP-D4's structures, which a learned potential proposed, and with B3LYP-D4's vibrations. Any CCSD(T) is Psi4 1.11's DLPNO, with MP2's correction to the basis limit and ωB97M-V's solvation. The separate reactants are the cluster alone, and the etchant with its waters, each at 1 mol/L but for water, which is pure. Every method's barrier is along the path whose top is the lowest found by ωB97M-V, though it may start from a minimum beside that path, and every method's highest free energy is on that same path, which needn't be the lowest by the other methods. These calculations missed their check against measurements. ωB97M-V's barriers are 13 kJ/mol (17%) off on average for molecules in water, and order 49 of 53 clearly different pairs rightly, but its differences are about as far off as the measured ones are large. Against films' etch rates it's 27 kJ/mol (30%) off for Si, Ge and their compounds, and 44 (54%) too low for metals' oxides. It orders only 24 of 35 clear pairs of films rightly, and wrongly makes nitride faster than silica in dilute HF, and Ge slower than Si in H₂O₂.", "A metal starts with at most four neighbours here, fewer than it has in many solids, and so may react far more easily than its film. Its levels include its uptake of water, which is taken to be fast, so they aren't like for like with a nonmetal's. It can take up only the case's own few waters, which it shares with any second metal, so it may still have too few.", "Water's own path also runs in such a bath, so a barrier above water's doesn't mean that this etchant slows the step."], "members": [{"member": "Ga(OH)₂(H₂O)–PH₂", "ωB97M-V": 33.6, "PBE0-D3(BJ)": 27.6, "r²SCAN-D4": 23.9, "LC-ωPBE-D3(BJ)": 40.1, "ωB97M-V in C-PCM": 11.3}, {"member": "Ga(OH)₂(H₂O)–AsH₂", "ωB97M-V": 29.1, "PBE0-D3(BJ)": 22.1, "r²SCAN-D4": 17.1, "LC-ωPBE-D3(BJ)": 31.1, "ωB97M-V in C-PCM": 9.6}], "agreement": {"margin": 4.0, "all methods": {"on_each_member's_sign": {"agree": 2, "disagree": 0}, "on_each_pair's_order": {"agree": 0, "disagree": 0, "too_close_to_tell": 1}}, "PBE0-D3(BJ) against ωB97M-V": {"on_each_member's_sign": {"agree": 2, "disagree": 0}, "on_each_pair's_order": {"agree": 1, "disagree": 0}, "mean_difference": -6.5, "mean_absolute_difference_as_percent_of_the_mean_size": 20.7, "mean_absolute_difference_in_changes_between_members_as_percent_of_their_mean_size": 22.2}, "r²SCAN-D4 against ωB97M-V": {"on_each_member's_sign": {"agree": 2, "disagree": 0}, "on_each_pair's_order": {"agree": 1, "disagree": 0}, "mean_difference": -10.9, "mean_absolute_difference_as_percent_of_the_mean_size": 34.6, "mean_absolute_difference_in_changes_between_members_as_percent_of_their_mean_size": 51.1}, "LC-ωPBE-D3(BJ) against ωB97M-V": {"on_each_member's_sign": {"agree": 2, "disagree": 0}, "on_each_pair's_order": {"agree": 1, "disagree": 0}, "mean_difference": 4.25, "mean_absolute_difference_as_percent_of_the_mean_size": 13.6, "mean_absolute_difference_in_changes_between_members_as_percent_of_their_mean_size": 100.0}, "ωB97M-V in C-PCM against ωB97M-V": {"on_each_member's_sign": {"agree": 2, "disagree": 0}, "on_each_pair's_order": {"agree": 0, "disagree": 0, "too_close_to_tell": 1}, "mean_difference": -20.9, "mean_absolute_difference_as_percent_of_the_mean_size": 66.7, "mean_absolute_difference_in_changes_between_members_as_percent_of_their_mean_size": 62.2}}}]}